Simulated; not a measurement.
{"reaction": "GaH(CH3)2 + H2 → GaH2(CH3) + CH4", "what": "Hydrogenolysis in the gas: one H of H2 takes the place of CH3 on Ga, and that leaves with the other.", "about": "One reaction of two uncharged molecules in the gas. The first is a precursor for atomic layer or chemical vapour deposition, a fragment of one or the product of its earlier exchanges, and the other a co-reactant, etchant, by-product or radical that it may meet. Such reactions run where doses overlap, and are only analogues of those on a surface. The reaction was listed by rule, so the same pair may react faster in another way, and its molecules may never have been made. Each is taken as a monomer, though some, such as BH3 and many of Al's, dimerise. Formulas show which atoms are joined, and no multiple bonds.", "method": {"program": "PySCF 2.15.1, in Gaussian basis sets with density fitting. Elements beyond Kr have scalar-relativistic core potentials, and lighter ones no relativity.", "search": "The learned potential OrbMol-v2 searched each molecule's shapes, conformers and spins. It sought the path from random guesses with the bonds half made, and by drawing the free molecules together, and followed each saddle down on both sides. Isomers of one complex are taken to interconvert freely.", "structures": "The lowest few forms of each molecule and the lowest path's saddles were relaxed in ωB97X-D3(BJ), in def2-TZVP with def2-SVP on C and H. So were that path's intermediates, and the reactants' complex and the deepest one where the potential binds them by over 34 kJ/mol, in one whole spin. That functional also gave the harmonic vibrations (by finite differences), the dipoles, the Mayer bond orders and the Hirshfeld charges, whose free atoms are spherical, spin-restricted Hartree–Fock ones.", "energies": "Single points on those structures in def2-TZVPD, with no counterpoise correction. ωB97M-V is the main method, and each molecule has the spin that is lowest in it. Open shells are unrestricted, and so is a singlet saddle, pair's complex or molecule with a partly filled d shell, where ωB97X-D3(BJ) finds that lower. Those states were tested for stability only in that functional, from which the others start. The d⁰ molecules of Cr, Ru and Os were tested too, unless a doubt says otherwise, but are taken as open shells only where all four functionals prefer that by 8 kJ/mol or more, since exact exchange favours it. Other singlet molecules are restricted and untested. r²SCAN has no exact exchange, and usually puts barriers too low. Spin–orbit coupling is left out, but for the levels of free O, OH and halogen atoms, which are from separate first-order PBE0 runs in our DFT code.", "CCSD(T)": "On restricted Hartree–Fock orbitals with a frozen core, in def2-TZVPP, plus MP2's change on going to def2-QZVPP. It isn't extrapolated to a complete basis. Transition metals' outer s and p shells, and the d shells of Ga to Br and In to I, are correlated in these valence bases with no counterpoise correction, which overbinds their saddles and complexes (by up to 26 kJ/mol, or 39%, in a few tests in MP2).", "thermal_terms": "Ideal gases at 1 bar, of rigid rotors with unscaled harmonic vibrations, each in one conformer. The entropy of modes under about 100 cm⁻¹ is damped by Grimme's formula. All the methods share these terms.", "rates": "Transition-state theory from the free reactants over each saddle, with Eckart's tunnelling. That is in series with their meeting, as hard spheres 5 Å across, and with the products' parting, by detailed balance with such a meeting (or for a single product, with its falling apart at kT/h). They're forward rates, in the limit of high pressure, with any complex in a steady state. An error of 10 kJ/mol changes one eightfold at 300 °C. The shared entropies' error can be tenfold too, and isn't in the spread."}, "known_errors": ["Against measurements on small molecules, ωB97M-V missed three of our five marks. Its reaction enthalpies are off by 7 kJ/mol on average (8%) in 27 cases with no transition metal, which passed, and by 20 (24%) in 14 with one, which missed. Its 16 rates of abstraction are off threefold on average, which passed. Its 12 other rates are off twentyfold, and their changes between like cases by 106%, which missed. The worst are its only two of transition metals: Ti(NMe2)4 with NH3 is ten million times too slow, for no known reason, and Fe(CO)4 with H2, which changes spin, 20,000 times too fast. Its 20 activation energies are off by 7 kJ/mol (42%), which missed. In that order CCSD(T), which lacks that Ti case, is off by 6%, 16%, elevenfold, eightfold and 21%. Four more cases have no calculated rate. Nearly all the rates are of silanes and germanes, and none is of Mo, W, Ru, Rh or Ir, nor of an exchange between centres, a silylation, an addition to an oxo or a transfer of O.", "In 47 random cases with a rate, most of them small, a separate search from other random starts gave one over ten times higher in 1 (2%), by 300,000 times, and over ten times lower in 2.", "DFT refines only the potential's lowest saddle for a stage, unless that fails. "], "molecules": {"GaH(CH3)2": {"spin": "singlet", "reacting_bonds": ["Ga–C 1.97 Å, order 1.03"], "charges_e": ["Ga +0.47"], "dipole_D": 0.68, "symmetry_number": 2}, "H2": {"spin": "singlet", "reacting_bonds": ["H–H 0.76 Å, order 1.00"], "dipole_D": 0.0, "symmetry_number": 2}, "GaH2(CH3)": {"spin": "singlet", "reacting_bonds": ["Ga–H 1.57 Å, order 0.95"], "charges_e": ["Ga +0.43"], "dipole_D": 0.77, "symmetry_number": 2}, "CH4": {"spin": "singlet", "reacting_bonds": ["H–C 1.10 Å, order 1.00"], "dipole_D": 0.0, "symmetry_number": 12}}, "reaction_enthalpy_at_298_K_kJ_mol": {"ωB97M-V": -25.4, "PW6B95-D3(BJ)": -26.3, "PBE0-D3(BJ)": -25.7, "r²SCAN-D4": -23.1, "CCSD(T)": -20.8, "range": "5.5 kJ/mol, 23% of their mean size", "signs": "agree"}, "of_which_zero_point_kJ_mol": 14.3, "reaction_entropy_at_298_K_J_mol_K": 13.6, "ωB97M-V_reaction_free_energy_at_1_bar_kJ_mol": {"100 °C": -30.7, "200 °C": -31.9, "300 °C": -32.9, "400 °C": -33.5}, "paths": [{"whole_spin": "singlet", "tries": 192, "path": "The lowest found. A lower one may exist.", "stages": [{"saddle_between": "the reactants' complex and the products' complex, by descents in DFT", "imaginary_mode_cm-1": "1506i", "enthalpy_over_the_free_reactants_at_298_K_kJ_mol": {"ωB97M-V": 134.8, "PW6B95-D3(BJ)": 131.1, "PBE0-D3(BJ)": 117.3, "r²SCAN-D4": 112.6, "CCSD(T)": 135.1, "range": "22.5 kJ/mol, 18% of their mean size", "signs": "agree"}, "of_which_zero_point_kJ_mol": 13.1, "entropy_at_298_K_J_mol_K": -115.4, "parting": ["Ga–C 2.19 Å, order 0.60", "H–H 1.07 Å, order 0.39"], "forming": ["Ga–H 1.77 Å, order 0.47", "H–C 1.50 Å, order 0.30"], "other_bonds_between_the_two": ["Ga–H 1.68 Å, order 0.30"], "charge_on_the_first_reactants_atoms_e": 0.02, "structure_Å": "Ga 0.00 0.00 0.00; C 0.33 1.86 -1.11; H 0.14 2.47 -0.20; H -0.39 2.21 -1.87; H 1.36 2.08 -1.44; C 1.60 -0.36 1.07; H 2.51 -0.20 0.46; H 1.64 0.31 1.93; H 1.61 -1.40 1.44; H -1.52 -0.13 0.27; H 0.31 0.44 -1.59; H 0.25 -0.62 -1.64"}]}], "rates": {"°C": [100, 200, 300, 400], "log10_rate_constant_cm3_per_molecule_and_s": {"ωB97M-V": [-30.4, -26.7, -24.1, -22.3], "PW6B95-D3(BJ)": [-29.9, -26.3, -23.8, -22.0], "PBE0-D3(BJ)": [-28.0, -24.8, -22.5, -21.0], "r²SCAN-D4": [-27.3, -24.2, -22.1, -20.6], "CCSD(T)": [-30.5, -26.7, -24.2, -22.3], "range": [3.2, 2.5, 2.1, 1.7]}, "ωB97M-V_log10_chance_per_collision": [-21.6, -17.9, -15.4, -13.6], "ωB97M-V_limited_at_300_°C_by": "a saddle", "ωB97M-V_tunnelling_factor_at_the_highest_saddle": [7.2, 2.9, 2.0, 1.6]}, "run_times": ["search over shapes, conformers and spins, with the learned potential OrbMol-v2, 4 runs (2 to 10 atoms): 9 to 16 s each on 4 vCPUs (Intel Xeon).", "ωB97X-D3(BJ) relaxations and vibrations, and single points in four functionals, in PySCF, 4 runs (2 to 10 atoms): 8 to 181 s each on 4 vCPUs (AMD EPYC, Intel Xeon).", "search for a reaction's path, with the learned potential OrbMol-v2, 2 runs (12 atoms): 205 to 319 s each on 16 vCPUs (Intel Xeon).", "ωB97X-D3(BJ) saddle search and vibrations, and single points in four functionals, in PySCF (12 atoms): 602 s on 4 vCPUs (AMD EPYC).", "CCSD(T) in a triple-zeta basis, and MP2 in that and a quadruple-zeta one, in PySCF, 2 runs (10 to 12 atoms): 109 to 429 s each on 8 vCPUs (AMD EPYC, Intel Xeon).", "CCSD(T) in a triple-zeta basis, and MP2 in that and a quadruple-zeta one, in PySCF, 3 runs (2 to 7 atoms): 4 to 87 s each on 4 vCPUs (AMD EPYC)."]}